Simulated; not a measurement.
{"material": "amorphous Si₈₆La₁₄ oxynitride with 29% N", "family": "silicate, aluminate and oxynitride glasses", "design": {"Al": 0, "Mg": 0, "Sr": 0, "La": 14, "Y": 0, "Sc": 0, "Ta": 0, "Ti": 0, "nitrogen": 29}, "nominal_atomic_percent": {"Si": 32.02, "La": 5.21, "O": 44.56, "N": 18.2}, "method": "One small cell of this glass, which a learned potential quenched from the melt. r²SCAN in the DFT code relaxed the atoms without spin, in a cell whose volume the potential had set, and HSE06 was run on the result. A gap lies between a cell's highest filled and lowest empty levels at Γ, so tail and defect states count. The formation energy is from the elements' crystals and O₂ and N₂ molecules, with no correction. The quench is many orders of magnitude faster than any real melt's, and the glass has no hydrogen or pores, so a deposited film may be denser or lighter. This composition may crystallise, unmix or lose nitrogen when it is really melted.", "check_against_measurements": "None of these values has been checked against measurements.", "atoms_in_the_cell": {"La": 4, "N": 14, "O": 35, "Si": 25}, "shows_crystalline_order": false, "formation_energy_ev_per_atom": -2.448, "r2scan_gap_ev": 3.895, "hse06_gap_ev": 5.101, "relaxation": {"converged": true, "steps": 6, "energy_change_ev": -0.102, "largest_force_left_ev_per_angstrom": 0.056}, "structure_from_the_learned_potential": {"cubic_cell_side_angstrom": 10.188, "positions_angstrom": {"La": [[2.918, 3.612, 6.945], [6.511, 6.378, 4.905], [3.811, 5.838, 1.289], [0.528, 4.208, 0.668]], "N": [[7.072, 1.227, 9.387], [5.111, 3.742, 5.529], [6.66, 8.734, 9.324], [8.141, 2.062, 1.865], [9.241, 4.626, 6.81], [9.517, 7.939, 0.511], [4.53, 8.561, 1.177], [5.483, 6.612, 7.057], [7.544, 2.465, 6.697], [1.035, 2.791, 5.714], [8.791, 3.37, 9.383], [4.848, 2.502, 7.932], [7.93, 6.445, 8.744], [7.285, 7.616, 1.495]], "O": [[2.759, 3.524, 1.204], [9.0, 9.692, 8.386], [7.331, 1.016, 4.325], [3.13, 0.851, 1.528], [9.418, 0.655, 5.772], [4.416, 2.564, 3.077], [9.807, 1.109, 0.001], [6.359, 10.174, 2.134], [4.57, 5.222, 3.337], [0.873, 1.159, 7.758], [5.037, 2.472, 0.525], [5.369, 5.806, 9.728], [8.812, 9.619, 2.717], [6.736, 3.952, 3.363], [1.821, 8.699, 1.533], [3.966, 8.123, 8.706], [9.55, 7.159, 3.233], [1.752, 0.052, 5.49], [1.239, 9.329, 9.294], [1.737, 6.809, 9.889], [0.625, 5.335, 4.771], [3.597, 8.413, 6.033], [1.564, 5.946, 2.333], [2.807, 6.282, 7.346], [8.924, 4.639, 1.926], [3.336, 9.391, 3.553], [5.809, 8.031, 3.647], [7.023, 10.115, 6.828], [1.591, 7.708, 4.468], [9.081, 3.373, 4.217], [1.528, 4.589, 8.679], [0.248, 6.887, 7.773], [8.308, 7.035, 6.057], [6.739, 4.406, 7.783], [4.591, 0.276, 9.35]], "Si": [[8.223, 3.527, 2.824], [8.362, 1.991, 0.078], [5.387, 1.696, 9.317], [3.797, 2.333, 1.578], [10.074, 3.999, 5.366], [0.73, 1.174, 6.096], [7.7, 0.646, 2.774], [4.969, 8.94, 9.682], [6.273, 5.931, 8.401], [7.398, 10.001, 8.43], [8.307, 3.594, 7.802], [6.003, 8.572, 2.163], [7.842, 1.005, 5.867], [7.867, 7.634, 10.005], [1.545, 6.17, 8.372], [5.955, 3.14, 6.844], [0.825, 6.516, 3.656], [0.988, 8.202, 0.234], [0.157, 0.264, 8.901], [8.975, 6.306, 7.301], [2.544, 8.941, 4.901], [5.158, 3.787, 3.848], [8.853, 8.086, 2.11], [4.038, 7.416, 7.241], [3.2, 9.478, 1.949]]}}, "structure_relaxed_by_dft": {"cubic_cell_side_angstrom": 10.188, "positions_angstrom": {"La": [[2.946, 3.61, 6.919], [6.563, 6.389, 4.89], [3.838, 5.823, 1.318], [0.508, 4.315, 0.68]], "N": [[7.074, 1.225, 9.382], [5.109, 3.732, 5.533], [6.657, 8.725, 9.321], [8.145, 2.054, 1.874], [9.256, 4.633, 6.823], [9.518, 7.923, 0.524], [4.53, 8.57, 1.169], [5.497, 6.618, 7.05], [7.556, 2.468, 6.687], [1.035, 2.781, 5.724], [8.814, 3.358, 9.392], [4.86, 2.518, 7.945], [7.938, 6.434, 8.746], [7.286, 7.615, 1.498]], "O": [[2.75, 3.523, 1.236], [8.974, 9.671, 8.36], [7.325, 1.002, 4.318], [3.121, 0.852, 1.53], [9.407, 0.642, 5.765], [4.429, 2.551, 3.085], [9.778, 1.063, 0.003], [6.363, 10.17, 2.118], [4.584, 5.206, 3.342], [0.836, 1.137, 7.753], [5.021, 2.477, 0.533], [5.384, 5.813, 9.732], [8.807, 9.611, 2.703], [6.743, 3.949, 3.374], [1.82, 8.702, 1.511], [3.971, 8.149, 8.682], [9.534, 7.159, 3.256], [1.752, 0.05, 5.497], [1.21, 9.316, 9.277], [1.758, 6.812, 9.87], [0.627, 5.327, 4.777], [3.618, 8.422, 6.01], [1.55, 5.972, 2.355], [2.816, 6.31, 7.326], [8.915, 4.638, 1.95], [3.309, 9.394, 3.544], [5.774, 8.036, 3.637], [7.0, 10.118, 6.817], [1.585, 7.707, 4.487], [9.072, 3.386, 4.236], [1.527, 4.593, 8.642], [0.26, 6.898, 7.78], [8.351, 7.068, 6.069], [6.742, 4.407, 7.774], [4.595, 0.287, 9.357]], "Si": [[8.221, 3.52, 2.84], [8.366, 1.982, 0.083], [5.391, 1.707, 9.33], [3.792, 2.338, 1.597], [10.074, 3.996, 5.378], [0.713, 1.166, 6.095], [7.698, 0.632, 2.769], [4.968, 8.946, 9.677], [6.271, 5.932, 8.398], [7.379, 10.0, 8.413], [8.32, 3.594, 7.81], [5.994, 8.573, 2.162], [7.837, 0.997, 5.865], [7.872, 7.619, 10.012], [1.567, 6.168, 8.352], [5.965, 3.136, 6.842], [0.809, 6.523, 3.679], [0.984, 8.192, 0.216], [0.116, 0.243, 8.889], [8.992, 6.316, 7.304], [2.538, 8.94, 4.904], [5.173, 3.775, 3.855], [8.847, 8.079, 2.122], [4.059, 7.429, 7.222], [3.195, 9.478, 1.94]]}}, "run_times": ["a learned potential's quench at 7 K/ps in LAMMPS, 4 melts to a run, 4 runs (400 to 403 atoms): 3,298 to 3,952 s each on 4 vCPUs (Intel Xeon).", "a learned potential's quench of 6 small cells in LAMMPS (78 atoms): 252 s on 4 vCPUs (AMD EPYC).", "r²SCAN relaxation, 6 runs (78 to 80 atoms): 26 to 116 s each on 16 vCPUs (Intel Xeon).", "r²SCAN single point, 6 runs (78 to 80 atoms): 10 to 14 s each on 16 vCPUs (Intel Xeon).", "HSE06 single point, 6 runs (78 to 80 atoms): 22 to 34 s each on 16 vCPUs (Intel Xeon)."]}